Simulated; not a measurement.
{"formula": "Zr2Se3", "space_group": "Cc", "property": "orbital make-up of the electronic states", "method": {"name": "r²SCAN, with Löwdin's projections of the states", "program": "our DFT code", "known_error": "In our tests on 61 crystals, our DFT code and VASP agreed within 0.05 eV on a centre and 1 point on a share nine times in ten, but another choice of orbitals often changes a share by 10 to 60% of itself, and typically moves a centre by 0.1 eV, or by 0.3 for an early metal's d and 0.7 for a metal's p."}, "notes": ["Our DFT code projects the states on free atoms' orbitals, made orthogonal by Löwdin's method, and our own script averages over energy, so counts and shares are approximate.", "A shell's centre is the mean energy of the middle 80% of its filled states, over all its element's atoms, and its marks are the means around their 10% and 90% points. Its count includes its share of the bonds, so a formally empty shell has one too.", "Energies are from the Fermi level, and states are counted down to −17 eV. A shell may have gaps between its marks, so its centre is a mean and needn't be a level. Weight in a distant band can pull a mark far out, and the centre too.", "Densities of states are of both spins, and are converged to about 5%, except beside narrow peaks and in dips. Those at the Fermi level are averaged over about 0.1 eV, so beside a steep edge they take in its tail.", "The rest of the states lies in shells that aren't named, such as most elements' outer s, or in no orbital, as between the atoms. Most metals' empty p shells aren't projected on, so their neighbours' counts and shares take in part of that weight.", "These states are calculated without spin–orbit coupling, which would split Se 4p."], "structure": {"cell": {"a": 11.299, "b": 6.522, "c": 13.244, "beta": 106.48}, "sites": [["Zr", "4a", 0, 0.0836, 0], ["Zr", "4a", 0.0909, 0.0844, 0.267], ["Zr", "4a", 0.1693, 0.4162, 0.5003], ["Zr", "4a", 0.3418, 0.0864, 0.0016], ["Se", "4a", 0.0483, 0.417, 0.1319], ["Se", "4a", 0.129, 0.2604, 0.8732], ["Se", "4a", 0.2126, 0.0825, 0.6276], ["Se", "4a", 0.2993, 0.2529, 0.3721], ["Se", "4a", 0.3795, 0.4162, 0.1322], ["Se", "4a", 0.4536, 0.2431, 0.8706]], "relaxed_in": "r²SCAN", "starting_structure": "a guess, made by putting other elements into another crystal's structure, and relaxing or resizing it with learned potentials"}, "values": {"filled_shells": {"Zr 4d": {"electrons_per_atom": 3.0, "centre_eV": null, "lower_mark_eV": null, "upper_mark_eV": -0.3}, "Se 4p": {"electrons_per_atom": 4.5, "centre_eV": -4.03, "lower_mark_eV": -5.6, "upper_mark_eV": -2.5}}, "states_at_the_fermi_level_per_eV_per_atom": 0.5, "mean_states_per_eV_per_atom_in_ranges_from_the_fermi_level": {"−1.5 to 0 eV": 0.27, "−0.3 to 0 eV": 0.54, "0 to 0.3 eV": 0.5, "0 to 1.5 eV": 0.54}, "shares_at_the_fermi_level_percent": {"Zr 4d": 82, "Se 4p": 13, "the rest": 4}, "states_at_the_fermi_level_per_eV_per_atom_of_its_element": {"Zr 4d": 1.03, "Se 4p": 0.11}}, "ground_state": {"method": "r²SCAN", "program": "our DFT code", "energy_above_hull_meV_per_atom": 0, "magnetic_order": "none"}, "notes_on_the_results": {"notes": ["Part of Zr 4d lies far down, among the s bands, which pull its lower mark down to −8.9 eV, and can pull its centre too, which comes out at −3.32 eV, so neither is given as a value.", "Within 1.5 eV of the Fermi level the density of states, per eV and atom and averaged over about 0.1 eV, is highest (0.86) at the upper end of that range. Unaveraged, it is under 0.002, as in a gap or a very light band, from about −1.52 to −1.17 eV."]}, "run_times": {"this_property": ["Our DFT code, r²SCAN single point with density of states (20 atoms, 147 k-points, 864-point k-mesh for the density of states): 3.7 min on 16 vCPUs (AMD EPYC)."]}}